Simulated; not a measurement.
{"material": "Pm-3m RuAl(100) on P-42₁m BaS₃(001)", "family": "metals on semiconductors and insulators", "design": {"substrate": "BaS3", "film": "RuAl", "fit": 1}, "method": "One abrupt interface between two stoichiometric slabs in vacuum, at 0 K, with the film strained to the substrate. Indices are on the axes of each space group's standard setting. Each crystal was relaxed beforehand in r²SCAN+rVV10 in VASP. The learned potential PET-MAD ranked its faces and endings, and with D3 chose the arrangement, and but for magnetic metals and some other magnets set the film's thinning and inner displacements and each slab's far face, which DFT holds as they are. r²SCAN+rVV10 in our DFT code (PAW, 480 eV, dipole correction) relaxed up to 6 Å on each side of the interface, and the same atoms of each slab alone, for up to three pairs of endings. The values are those of the pair with the highest work of separation less the cost of its two cuts, which is the potential's less what the bare slabs gain in DFT. Band edges are those of the unstrained bulk crystals in HSE06, plus any spin–orbit shift from r²SCAN in VASP, lined up by the atoms' potentials in each slab's middle, and followed to the interface along any field there.", "check_against_measurements": {"summary": "The barriers were compared with published measurements on 249 pairs, whatever face was measured and with a pair's two barriers related by its measured gap, and were 0.45 eV off for electrons and 0.53 for holes (root mean square), with the largest misses on wide gaps. Their differences between two substrates under one metal beat predicting none, though for electrons only narrowly without the gaps of over 5 eV, but those between two metals on one substrate didn't: they were 0.44 eV off against 0.38, though 70% of those measured at 0.2 eV or more had the right sign. The works were compared with those of 62 pairs, mostly from liquid drops on ceramics or glass and then raised by 28% (the median by which the solid metals' calculated surface energies exceed their liquids' measured surface tensions), and were 0.76 J/m² too high on average, most of all on nitrides, SiC and diamond, and their differences were worse than predicting none (1.04 against 0.54 J/m²). The dipole is unchecked. Where two metals' barriers were calculated to differ by 0.65 eV or more, the measured difference was typically a third of that, so a ranking of metals is the calculation's, and may not hold in real contacts. The 25 electron barriers that were calculated at 0.6 eV or less, with 1.5 eV or more for holes, were 0.5 eV too low on average. About a fifth of the library was added after this comparison: most of its magnets, ordered alloys and semimetals, every crystal of over 24 atoms, and those with Pr, Nd or a noble gas. Eleven electron barriers with those metals, seven of them Cr's, were then 0.77 eV off, or 0.43 without Cr on BN, which was 2.2 eV too low. Three more were stopped unfinished.", "properties": {"electron barrier": {"bar": "missed, with an error in a change of substrate of 0.63 eV, against a bar of 0.40 and 1.31 for predicting no change", "least_change_taken_as_resolved": "0.65 eV"}, "hole barrier": {"bar": "missed, with an error in a change of substrate of 0.80 eV, against a bar of 0.40 and 1.71 for predicting no change", "least_change_taken_as_resolved": "0.8 eV"}}, "failed": {"a barrier's change between two metals on one substrate": "an error of 0.44 eV, against a bar of 0.40 and 0.38 for predicting no change", "work of separation": "an error in a change of 1.04 J/m², against a bar of 0.45 and 0.54 for predicting no change"}}, "known_limit": "Against measurements of liquid metals on crystals with a gap, this method's works of separation did worse than predicting no change. They are those of ideal, clean faces, and can be many times the measured ones, above all on diamond, SiC and nitrides.", "warnings": ["Nothing tests how far the two crystals would react in time, or whether this interface could be grown. Other faces, endings or oxygen contents can give very different values."], "caution": "Some of these results are doubtful; see the notes after them.", "substrate": {"formula": "BaS3", "space_group": "P-42_1m", "lattice_lengths_A": [6.869, 6.869, 4.164], "face": "(001)", "cells_in_the_ending": 1, "outer_planes_before_relaxing": "S₂, S at 1.1 Å, Ba₂ at 2.0 Å, S at 2.9 Å (the cut goes through a plane of S₄, and leaves it partly filled, with S₂)", "on_the_relaxed_bare_face": "each element's outermost atom lies at a depth of 0.0 Å for S and 1.8 Å for Ba", "hse06_gap_eV": 2.45, "r2scan_rvv10_gap_without_spin_orbit_coupling_eV": 1.77, "spin_orbit_coupling_included": true, "bare_ionisation_energy_eV": 6.48, "bare_electron_affinity_eV": 4.03}, "film": {"formula": "RuAl", "space_group": "Pm-3m", "lattice_lengths_A": [2.979, 2.979, 2.979], "face": "(100)", "cells_in_the_ending": 1, "outer_planes_before_relaxing": "Ru, Al at 1.5 Å, Ru at 3.0 Å", "on_the_relaxed_bare_face": "each element's outermost atom lies at a depth of 0.0 Å for Ru and 1.4 Å for Al", "note": "The lattice lengths are the unstrained crystal's, and the bare levels the strained film's.", "bare_work_function_eV": 4.35}, "fit": "5 cells of RuAl(100) on 1 of BaS₃(001), with [02-1] along [100], in 47.2 Å² and 80 atoms; the film is strained by +3.1% and +3.1% in the plane and −2.4% along its normal", "values": {"electron_barrier_eV": 0.7, "hole_barrier_eV": 1.75, "work_of_separation_J_per_m2": 3.74, "shortest_distance_across_A": 2.27, "interface_dipole_eV": -0.38}, "standard_errors": {}, "definitions": {"electron_barrier_eV": "The substrate's conduction edge less the Fermi level.", "hole_barrier_eV": "The Fermi level less the substrate's valence edge.", "work_of_separation_J_per_m2": "The energy to part the interface into two relaxed slabs, with the film still strained.", "shortest_distance_across_A": "The shortest distance between an atom of the substrate and one of the film.", "interface_dipole_eV": "How far joining raises the film's levels against the substrate's, from where a common vacuum level puts them."}, "search": ["the learned potential PET-MAD, with D3's dispersion, relaxed 32 placings of 2 pairs of endings, and has a work of separation of 3.92 J/m² for this one", "BaS₃ ends, before relaxing and in one cell of its face, in S₂, S at 1.1 Å, Ba₂ at 2.0 Å, S at 2.9 Å (the cut goes through a plane of S₄, and leaves it partly filled, with S₂)", "RuAl ends, before relaxing and in one cell of its face, in Ru, Al at 1.5 Å, Ru at 3.0 Å"], "other_endings": [], "bonding": "shortest distance across 2.27 Å (Ru–S, the film's atom first); contacts within 1.17 times their covalent radii and 0.7 Å of both atoms' shortest: Ru–S 25.4 per nm² at 2.27–2.49 Å", "structure": {"cell_A": [[6.869, 0.0, 0.0], [0.0, 6.869, 0.0], [0.0, 0.0, 44.8]], "symbols": "S S S Ba Ba S S S S S S Ba Ba S S S S S S Ba Ba S S S S S S Ba Ba S S S S S S Ba Ba S S S Al Ru Al Ru Al Ru Al Ru Al Ru Al Ru Al Ru Al Ru Al Ru Al Ru Al Ru Al Ru Al Ru Al Ru Al Ru Al Ru Al Ru Al Ru Al Ru Al Ru", "substrate_atoms": 40, "positions_from_the_learned_potential_A": [[1.2, 4.65, 6.58], [5.65, 2.23, 6.56], [6.86, 3.44, 7.74], [6.86, 0.01, 8.43], [3.43, 3.44, 8.43], [3.44, 0.0, 9.3], [2.2, 1.24, 10.4], [4.67, 5.63, 10.4], [1.24, 4.68, 10.66], [5.62, 2.19, 10.67], [6.87, 3.43, 11.78], [0.0, 0.0, 12.64], [3.43, 3.43, 12.64], [3.43, 0.0, 13.5], [2.2, 1.23, 14.63], [4.67, 5.64, 14.63], [1.23, 4.67, 14.82], [5.64, 2.2, 14.82], [0.0, 3.43, 15.94], [0.0, 0.0, 16.8], [3.43, 3.43, 16.8], [3.43, 0.0, 17.67], [2.2, 1.23, 18.79], [4.67, 5.64, 18.79], [1.23, 4.67, 18.98], [5.64, 2.2, 18.98], [0.0, 3.43, 20.1], [0.0, 0.0, 20.97], [3.43, 3.43, 20.97], [3.44, 6.86, 21.88], [2.19, 1.19, 23.04], [4.7, 5.66, 23.02], [1.19, 4.73, 23.16], [5.68, 2.14, 23.18], [0.01, 3.44, 24.28], [0.0, 0.0, 25.31], [3.43, 3.43, 24.89], [5.51, 2.71, 27.18], [1.42, 4.3, 27.19], [4.27, 5.79, 27.11], [1.45, 4.27, 38.24], [2.14, 6.33, 37.05], [1.45, 4.27, 35.48], [2.14, 6.33, 34.08], [1.45, 4.27, 32.64], [2.12, 6.34, 31.18], [1.46, 4.28, 29.84], [2.22, 6.19, 28.24], [2.82, 1.52, 38.24], [3.51, 3.58, 37.05], [2.82, 1.52, 35.48], [3.51, 3.58, 34.08], [2.83, 1.51, 32.63], [3.51, 3.56, 31.18], [2.81, 1.51, 29.69], [3.57, 3.65, 28.2], [5.57, 2.9, 38.24], [6.26, 4.95, 37.05], [5.57, 2.9, 35.48], [6.26, 4.96, 34.08], [5.58, 2.89, 32.64], [6.26, 4.98, 31.17], [5.59, 2.92, 29.85], [6.2, 4.89, 28.17], [0.07, 0.15, 38.24], [0.76, 2.21, 37.05], [0.08, 0.15, 35.48], [0.76, 2.21, 34.08], [0.07, 0.16, 32.63], [0.78, 2.2, 31.17], [0.09, 0.16, 29.69], [0.69, 2.37, 28.24], [4.2, 5.64, 38.24], [4.88, 0.83, 37.05], [4.2, 5.64, 35.48], [4.88, 0.83, 34.08], [4.19, 5.64, 32.64], [4.89, 0.83, 31.16], [4.17, 5.61, 29.86], [4.87, 0.82, 28.24]], "relaxed_positions_A": [[1.2, 4.65, 6.58], [5.65, 2.23, 6.56], [6.86, 3.44, 7.74], [6.86, 0.01, 8.43], [3.43, 3.44, 8.43], [3.44, 0.0, 9.3], [2.2, 1.24, 10.4], [4.67, 5.63, 10.4], [1.24, 4.68, 10.66], [5.62, 2.19, 10.67], [6.87, 3.43, 11.78], [0.0, 0.0, 12.64], [3.43, 3.43, 12.64], [3.43, 0.0, 13.5], [2.2, 1.23, 14.63], [4.67, 5.64, 14.63], [1.23, 4.67, 14.82], [5.64, 2.2, 14.82], [0.0, 3.43, 15.94], [0.0, 0.0, 16.8], [3.43, 3.43, 16.8], [3.43, 0.0, 17.67], [2.2, 1.23, 18.79], [4.67, 5.64, 18.79], [1.23, 4.67, 18.98], [5.64, 2.2, 18.98], [0.0, 3.43, 20.1], [0.0, 0.0, 20.97], [3.43, 3.43, 20.97], [3.44, 6.87, 21.84], [2.19, 1.2, 23.0], [4.69, 5.66, 22.98], [1.21, 4.72, 23.11], [5.68, 2.15, 23.14], [0.02, 3.45, 24.25], [-0.0, -0.0, 25.34], [3.43, 3.43, 24.92], [5.53, 2.69, 27.15], [1.41, 4.32, 27.16], [4.25, 5.78, 27.09], [1.44, 4.27, 38.22], [2.12, 6.33, 37.04], [1.44, 4.27, 35.47], [2.13, 6.33, 34.07], [1.44, 4.27, 32.64], [2.1, 6.35, 31.16], [1.45, 4.28, 29.83], [2.23, 6.21, 28.2], [2.81, 1.52, 38.22], [3.5, 3.58, 37.04], [2.81, 1.52, 35.47], [3.5, 3.58, 34.07], [2.82, 1.51, 32.63], [3.5, 3.54, 31.18], [2.81, 1.51, 29.7], [3.56, 3.65, 28.18], [5.56, 2.9, 38.22], [6.25, 4.95, 37.04], [5.56, 2.9, 35.47], [6.25, 4.96, 34.07], [5.57, 2.9, 32.64], [6.26, 4.99, 31.16], [5.6, 2.93, 29.85], [6.18, 4.88, 28.13], [0.06, 0.15, 38.22], [0.75, 2.21, 37.04], [0.07, 0.15, 35.47], [0.75, 2.21, 34.07], [0.06, 0.16, 32.63], [0.77, 2.19, 31.16], [0.06, 0.16, 29.68], [0.71, 2.36, 28.19], [4.18, 5.64, 38.22], [4.87, 0.83, 37.04], [4.19, 5.64, 35.47], [4.87, 0.84, 34.07], [4.19, 5.64, 32.64], [4.88, 0.84, 31.15], [4.16, 5.59, 29.86], [4.83, 0.82, 28.22]], "largest_force_eV_per_A": 0.05}, "notes_on_the_results": {"warnings": ["BaS₃'s bare levels, and so the dipole, are those of its partly filled plane, and may be far from a real surface's. So may the line-up, where the crystals hardly bond.", "The joined cell has rearranged, moving an atom of S in BaS₃ by 3.6 Å, and another search could end elsewhere.", "The crystals have begun to react or mix, and the values include that. These atoms have lost at least half of their shortest bonds to their own crystal, and are bonded to the other: 3 S of BaS₃ (from S to Ru)."]}, "run_times": ["structure search with the learned potential PET-MAD and D3 (80 atoms): 235 s on 16 vCPUs (AMD EPYC).", "r²SCAN+rVV10 potentials and edges of a bulk crystal in our DFT code (8 atoms): 10 s on 16 vCPUs (Intel Xeon).", "HSE06 band edges of a bulk crystal in our DFT code (8 atoms): 15 s on 16 vCPUs (Intel Xeon).", "r²SCAN+rVV10 relaxation of a slab in our DFT code, 3 runs (40 to 80 atoms): 24 to 75 s each on 16 vCPUs (AMD EPYC).", "r²SCAN+rVV10 single point of a slab in our DFT code, 3 runs (40 to 80 atoms): 40 to 224 s each on 16 vCPUs (AMD EPYC)."]}